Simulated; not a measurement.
{"formula": "AgBS4O14", "space_group": "P2_1/c", "property": "orbital make-up of the electronic states", "method": {"name": "r²SCAN, with Löwdin's projections of the states", "program": "our DFT code", "known_error": "In our tests on 61 crystals, our DFT code and VASP agreed within 0.05 eV on a centre and 1 point on a share nine times in ten, but another choice of orbitals often changes a share by 10 to 60% of itself, and typically moves a centre by 0.1 eV, or by 0.3 for an early metal's d and 0.7 for a metal's p."}, "notes": ["Our DFT code projects the states on free atoms' orbitals, made orthogonal by Löwdin's method, and our own script averages over energy, so counts and shares are approximate.", "A shell's centre is the mean energy of the middle 80% of its filled states, over all its element's atoms, and its marks are the means around their 10% and 90% points. Its count includes its share of the bonds, so a formally empty shell has one too.", "Energies are from the valence-band top, and states are counted down to −12 eV. A shell may have gaps between its marks, so its centre is a mean and needn't be a level. Weight in a distant band can pull a mark far out, and the centre too.", "The shares of the highest filled and the lowest empty state are means over any states that are degenerate with them. Those within 0.3 eV can differ, since a flatter band nearby can outweigh that state.", "The remaining notes are on the crystal's structure and ground state.", "r²SCAN puts Cu's and Ag's filled d levels too high, so such a compound's gap is typically 0.8 to 1.5 eV too narrow, and can close."], "caution": "Some of these results are doubtful; see the notes after them.", "structure": {"cell": {"a": 10.995, "b": 8.699, "c": 12.891, "beta": 109.35}, "sites": [["Ag", "4e", 0.2055, 0.2325, 0.0765], ["B", "4e", 0.2605, 0.7232, 0.3334], ["S", "4e", 0.0843, 0.6184, 0.677], ["S", "4e", 0.118, 0.5989, 0.9057], ["S", "4e", 0.305, 0.0789, 0.8548], ["S", "4e", 0.4467, 0.6211, 0.265], ["O", "4e", 0.0416, 0.1498, 0.8957], ["O", "4e", 0.0374, 0.7243, 0.9115], ["O", "4e", 0.0651, 0.5269, 0.7817], ["O", "4e", 0.1321, 0.0299, 0.4756], ["O", "4e", 0.1478, 0.7309, 0.23], ["O", "4e", 0.1711, 0.527, 0.6421], ["O", "4e", 0.2233, 0.1307, 0.7502], ["O", "4e", 0.252, 0.6552, 0.9088], ["O", "4e", 0.2567, 0.5742, 0.3857], ["O", "4e", 0.3392, 0.1781, 0.9474], ["O", "4e", 0.3704, 0.5846, 0.1557], ["O", "4e", 0.3835, 0.7462, 0.3148], ["O", "4e", 0.4202, 0.1552, 0.2076], ["O", "4e", 0.4433, 0.0259, 0.8446]], "relaxed_in": "r²SCAN", "starting_structure": "a guess, made by putting other elements into another crystal's structure, and relaxing or resizing it with learned potentials"}, "values": {"filled_shells": {"Ag 4d": {"electrons_per_atom": 9.9, "centre_eV": -0.32, "lower_mark_eV": -1.4, "upper_mark_eV": 0.0}, "B 2p": {"electrons_per_atom": 1.0, "centre_eV": -8.51, "lower_mark_eV": -10.4, "upper_mark_eV": -4.3}, "S 3p": {"electrons_per_atom": 1.2, "centre_eV": -7.12, "lower_mark_eV": -10.1, "upper_mark_eV": -3.7}, "O 2p": {"electrons_per_atom": 4.6, "centre_eV": -4.16, "lower_mark_eV": -8.0, "upper_mark_eV": -1.9}}, "shares_within_0.3_eV_of_the_valence_band_top_percent": {"Ag 4d": 88, "O 2p": 9, "the rest": 2}, "shares_within_0.3_eV_of_the_conduction_band_bottom_percent": {"O 2p": 13, "S 3p": 2, "the rest": 84}, "shares_of_the_highest_filled_state_percent": {"Ag 4d": 87, "O 2p": 9, "the rest": 3}, "shares_of_the_lowest_empty_state_percent": {"O 2p": 12, "S 3p": 1, "the rest": 87}}, "ground_state": {"method": "r²SCAN", "program": "our DFT code", "energy_above_hull_meV_per_atom": 0, "magnetic_order": "none"}, "notes_on_the_results": {"notes": ["What a shell has below the lowest energy that is counted, as in the 2s bands of N, O and F, is left out, so its count can be short. That limit may run through a band here, so the marks and centres of B 2p and S 3p may depend on it.", "The rest of the states lies in shells that aren't named, such as most elements' outer s, or in no orbital, as between the atoms. At the conduction-band bottom it is so large that the named shells are a poor description. Most metals' empty p shells aren't projected on, so their neighbours' counts and shares take in part of that weight."]}, "run_times": {"this_property": ["Our DFT code, r²SCAN single point with density of states (80 atoms, 3×3×3 k-mesh, 210-point k-mesh for the density of states): 8.9 min on 16 vCPUs (Intel Xeon)."]}}